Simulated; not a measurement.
{"formula": "AcTaON2", "space_group": "P1", "property": "orbital make-up of the electronic states", "method": {"name": "r²SCAN, with Löwdin's projections of the states", "program": "our DFT code", "known_error": "In our tests on 61 crystals, our DFT code and VASP agreed within 0.05 eV on a centre and 1 point on a share nine times in ten, but another choice of orbitals often changes a share by 10 to 60% of itself, and typically moves a centre by 0.1 eV, or by 0.3 for an early metal's d and 0.7 for a metal's p."}, "notes": ["Our DFT code projects the states on free atoms' orbitals, made orthogonal by Löwdin's method, and our own script averages over energy, so counts and shares are approximate.", "A shell's centre is the mean energy of the middle 80% of its filled states, over all its element's atoms, and its marks are the means around their 10% and 90% points. Its count includes its share of the bonds, so a formally empty shell has one too.", "What a shell has below the lowest energy that is counted, as in the 2s bands of N, O and F, is left out, so its count can be short.", "Energies are from the valence-band top, and states are counted down to −12 eV. A shell may have gaps between its marks, so its centre is a mean and needn't be a level. Weight in a distant band can pull a mark far out, and the centre too.", "The shares of the highest filled and the lowest empty state are means over any states that are degenerate with them. Those within 0.3 eV can differ, since a flatter band nearby can outweigh that state.", "The rest of the states lies in shells that aren't named, such as most elements' outer s, or in no orbital, as between the atoms. Most metals' empty p shells aren't projected on, so their neighbours' counts and shares take in part of that weight.", "The d shell of Ac is wide enough to take in part of the neighbours' states, so its weight in the filled states can be too high.", "The f shell of Ac is empty in the free atom, so its count is mixed in from other states, and its weight in the filled states depends much on the projection.", "r²SCAN puts the empty f levels of Ac too low, so their share of the lowest empty states can be too high.", "These states are calculated without spin–orbit coupling, which would split Ta 5d.", "The remaining notes are on the crystal's structure and ground state.", "The gap in r²SCAN is typically 20 to 30% too narrow, by our tests."], "caution": "The crystal's structure or ground state is in some doubt; see the notes after the results.", "values": {"filled_shells": {"Ac 6d": {"electrons_per_atom": 1.1, "centre_eV": -3.15, "lower_mark_eV": -5.0, "upper_mark_eV": -1.0}, "Ac 5f": {"electrons_per_atom": 0.4, "centre_eV": -2.57, "lower_mark_eV": -5.0, "upper_mark_eV": -0.8}, "Ta 5d": {"electrons_per_atom": 2.5, "centre_eV": -3.74, "lower_mark_eV": -5.3, "upper_mark_eV": -1.7}, "O 2p": {"electrons_per_atom": 4.8, "centre_eV": -3.61, "lower_mark_eV": -5.4, "upper_mark_eV": -1.6}, "N 2p": {"electrons_per_atom": 4.0, "centre_eV": -2.41, "lower_mark_eV": -4.5, "upper_mark_eV": -0.7}}, "shares_within_0.3_eV_of_the_valence_band_top_percent": {"N 2p": 83, "Ac 6d": 6, "O 2p": 3, "Ac 5f": 3, "Ta 5d": 2, "the rest": 3}, "shares_within_0.3_eV_of_the_conduction_band_bottom_percent": {"Ta 5d": 77, "Ac 6d": 8, "N 2p": 7, "Ac 5f": 3, "O 2p": 3, "the rest": 1}, "shares_of_the_highest_filled_state_percent": {"N 2p": 85, "Ac 6d": 8, "O 2p": 4, "Ac 5f": 1, "Ta 5d": 1, "the rest": 2}, "shares_of_the_lowest_empty_state_percent": {"Ta 5d": 78, "Ac 6d": 10, "N 2p": 7, "O 2p": 2, "Ac 5f": 1, "the rest": 1}}, "structure": {"cell": {"a": 5.796, "b": 5.804, "c": 10.041, "alpha": 73.76, "beta": 73.62, "gamma": 60.56}, "sites": [["Ac", "1a", 0, 0, 0], ["Ac", "1a", 0.2477, 0.2518, 0.2499], ["Ac", "1a", 0.4925, 0.5001, 0.5012], ["Ac", "1a", 0.7348, 0.7544, 0.7553], ["Ta", "1a", 0.1102, 0.1408, 0.6282], ["Ta", "1a", 0.3571, 0.3914, 0.8633], ["Ta", "1a", 0.6468, 0.608, 0.1316], ["Ta", "1a", 0.8526, 0.8738, 0.3801], ["O", "1a", 0.0821, 0.9533, 0.4709], ["O", "1a", 0.2403, 0.7266, 0.215], ["O", "1a", 0.4861, 0.9749, 0.9865], ["O", "1a", 0.5595, 0.4432, 0.9853], ["N", "1a", 0.0132, 0.5097, 0.0093], ["N", "1a", 0.0175, 0.4795, 0.4812], ["N", "1a", 0.203, 0.267, 0.7565], ["N", "1a", 0.2624, 0.7391, 0.7469], ["N", "1a", 0.5331, 0.9967, 0.5141], ["N", "1a", 0.6996, 0.782, 0.2519], ["N", "1a", 0.7414, 0.2156, 0.729], ["N", "1a", 0.7576, 0.2523, 0.2521]], "relaxed_in": "r²SCAN", "starting_structure": "a guess, made by putting other elements into another crystal's structure, and relaxing or resizing it with learned potentials"}, "ground_state": {"method": "r²SCAN", "program": "our DFT code", "energy_above_hull_meV_per_atom": 0, "magnetic_order": "none"}, "notes_on_the_results": {"notes": ["The remaining notes are on the crystal's structure and ground state.", "Learned potentials relaxed some other structures of this formula and put them higher, and DFT didn't calculate them, so one may still be lower."]}, "run_times": {"this_property": ["Our DFT code, r²SCAN single point with density of states (20 atoms, 75 k-points, 726-point k-mesh for the density of states): 1.8 min on 16 vCPUs (AMD EPYC)."]}}